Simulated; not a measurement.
{"series": "Adsorption of the disubstituted silanes, SiH2X2, on hydroxylated rutile SnO₂(110), with 4.7 terminal OH and 4.7 bridging OH per nm²", "what_changes": "the group X", "about": "These values are gathered from the members' own records, and the series may have further members that aren't given here. A pair of members is compared in the methods that have both. The methods disagree on it if two put it in opposite orders, each by more than any stated margin, and it's otherwise too close to tell if one is within that margin. Signs are counted likewise. A percentage is null where the mean size is within the margin. Agreement between methods doesn't show that they're right.", "quantities": [{"quantity": "adsorption energy, in eV", "methods_and_checks": ["Plane-wave PAW DFT, with one adsorbate in a periodic slab's cell. A learned potential proposed the poses, r²SCAN+rVV10 relaxed the best, and the other functionals took its lowest structure, which they relaxed again on metals and left as it was elsewhere, so another form may be lower in them. Each value is for the lowest structure found in which the adsorbate stays whole, counted from the clean slab and the free adsorbate, and is negative for binding. A member that reacted in every start, or in effect in its lowest structure, is missing. Reactions weren't searched for and no barrier was calculated, so a member with no remark on a lower product may be only metastable too. Members can also differ in their cell, as each one's coverage shows, and unlike surfaces in their slab's thickness and in how fully they're ended."], "members": [{"member": "SiH2Cl2", "note": "0.8 per nm²; no bond to the surface; its class is unchecked against measurements", "r²SCAN+rVV10": -0.44, "rev-vdW-DF2": -0.35, "RPBE-D3": -0.38, "HSE06-D3": -0.52, "ωB97M-V": -0.47}, {"member": "SiH2(NEt2)2", "note": "0.6 per nm²; hydrogen-bonded; the search also met a lower product of a reaction, at -1.19 eV in r²SCAN+rVV10; its class is unchecked against measurements; its own record has a doubt", "r²SCAN+rVV10": -0.88, "rev-vdW-DF2": -0.77, "RPBE-D3": -0.8, "HSE06-D3": -0.92}, {"member": "SiH2(NHtBu)2", "note": "0.6 per nm²; hydrogen-bonded; the search also met a lower product of a reaction, at -2.09 eV in r²SCAN+rVV10; that product may have a partly filled band, so its energy may depend more than usual on the coverage; its class is unchecked against measurements; its own record has a doubt", "r²SCAN+rVV10": -0.92, "rev-vdW-DF2": -0.8, "RPBE-D3": -0.82, "HSE06-D3": -0.97, "ωB97M-V": -0.93}], "agreement": {"margin": 0.05, "all methods": {"on_each_member's_sign": {"agree": 3, "disagree": 0}, "on_each_pair's_order": {"agree": 2, "disagree": 0, "too_close_to_tell": 1}}, "rev-vdW-DF2 against r²SCAN+rVV10": {"on_each_member's_sign": {"agree": 3, "disagree": 0}, "on_each_pair's_order": {"agree": 2, "disagree": 0, "too_close_to_tell": 1}, "mean_difference": 0.107, "mean_absolute_difference_as_percent_of_the_mean_size": 14.3, "mean_absolute_difference_in_changes_between_members_as_percent_of_their_mean_size": 6.2}, "RPBE-D3 against r²SCAN+rVV10": {"on_each_member's_sign": {"agree": 3, "disagree": 0}, "on_each_pair's_order": {"agree": 2, "disagree": 0, "too_close_to_tell": 1}, "mean_difference": 0.08, "mean_absolute_difference_as_percent_of_the_mean_size": 10.7, "mean_absolute_difference_in_changes_between_members_as_percent_of_their_mean_size": 8.3}, "HSE06-D3 against r²SCAN+rVV10": {"on_each_member's_sign": {"agree": 3, "disagree": 0}, "on_each_pair's_order": {"agree": 2, "disagree": 0, "too_close_to_tell": 1}, "mean_difference": -0.0567, "mean_absolute_difference_as_percent_of_the_mean_size": 7.6, "mean_absolute_difference_in_changes_between_members_as_percent_of_their_mean_size": 8.3}, "ωB97M-V against r²SCAN+rVV10": {"on_each_member's_sign": {"agree": 2, "disagree": 0}, "on_each_pair's_order": {"agree": 1, "disagree": 0}, "mean_difference": -0.02, "mean_absolute_difference_as_percent_of_the_mean_size": 2.9, "mean_absolute_difference_in_changes_between_members_as_percent_of_their_mean_size": 4.2}}}]}